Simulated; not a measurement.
{"subject": "Diffusion of In along the coincidence interface of Rh(111) with O-terminated α-quartz SiO2(0001)", "series": ["Solutes and the host's own atoms diffusing along the coincidence interface of Rh(111) with O-terminated α-quartz SiO2(0001), in which the moving element changes", "Diffusion of In along interfaces of Rh (fcc), in which the liner or cap changes"], "method": "Plane-wave PAW r²SCAN, at a cutoff of 540 eV, with no spin–orbit coupling, zero-point energy, tunnelling or entropy. The periodic cell has 160 sites and one defect, 9.7 Å from its images. Its size is fixed, as are the atoms at its second interface, 14.8 Å away through the Rh and 11.1 Å on the other side. The perfect crystal's cell has 108 sites, and meshes that are about as dense. A learned potential proposed the defect's forms and the hops between them, some of several atoms at once, from 4.5 Å into the Rh, where heights are negative, to 1.0 Å beyond the interface. The guest wasn't tried on the sites of the SiO2 or inside that, where it may lie lower. An optimiser of ours then relaxed on r²SCAN's forces the forms that might be lowest, and the forms and saddles of the lowest routes, aiming at 0.03 eV/Å, on 6 k-points and with a Gaussian smearing of 0.25 eV. Those runs had no spin. It passed by those of the host's hops that the potential, corrected by the case's DFT results, put about 0.3 eV or more under their route's top. For some lesser hop it found only a path that stays under the route's top, and no saddle. Hops in which atoms pass from site to site in a ring round the cell were left out. Each relaxed hop was traced from end to end, in steps that move no atom by more than about 1 Å, so a short one may have no points but its ends and its top. No frequencies were calculated. Each energy is a single point on 28 k-points, with a search for lower electronic states, extrapolated from a smearing of 0.15 eV. There the program solves a few k-points and interpolates to the rest, and the search's trials take a coarser mesh. The other methods are such single points on r²SCAN's deciding structures, on 28 k-points, scaled to their own volume of Rh: PBEsol (510 eV, lengths × 0.9943) and RPBE (510 eV, lengths × 1.0142). Lengths, charges and moments are r²SCAN's. A route is a chain of hops that carries In on without end, at least partly along the named direction, and its migration barrier is its highest point over that defect's lowest form. A guest and its vacancy or extra atom travel together, within about half the cell's width, so routes on which they part are left out. Each activation energy counts from the lowest state in its own cell, so where the interface binds the mover it can have a higher one than the crystal and still carry more. An activation energy adds the cost of forming that defect from the lowest state of In in the same cell, with the host's atoms taken from or given to the perfect crystal.", "known_errors": "In random cases without a gap, a second search, twice as hard and on another potential, changed the easiest direction's value by 0.03 eV on average (2% of the mean value), and by over 0.1 eV in 4 of 32, and the other direction's by 0.02 eV on average (1% of the mean value), and by over 0.1 eV in 3 of 32. In tests, mostly of metals' grain boundaries, a new search in a cell of about twice the area changed the easiest direction's value by 0.15 eV on average (8% of the mean value), and by over 0.1 eV in 7 of 12, and the other direction's by 0.13 eV on average (6% of the mean value), and by over 0.1 eV in 3 of 11. One ordered boundary or interface at 0 K isn't a real one, which is more disordered and has many routes.", "lab_check": "This sort missed its lab check, of activation energies along wires' interfaces. Differences between liners or caps were off by 0.39 eV, or 128% of their measured size. Real liners and caps are often amorphous, and ours are crystals.", "clean_interface": {"method": "r²SCAN", "surface_cells_of_wire_and_partner": [13, 4], "angle_between_their_shortest_lattice_vectors_deg": 13.9, "wire_strain_percent": 0, "partner_principal_strains_percent": [-1.5, -1.5], "wire_thickness_A": 14.8, "partner_thickness_A": 11.1, "wire_atoms_in_a_full_layer": 13, "wire_atoms_added_at_the_interface": 1, "wires_outer_layers": [{"atoms": 1, "spacing_from_the_partners_first_layer_A": -0.61}, {"atoms": 13, "spacing_from_the_partners_first_layer_A": 1.71}], "pairs_across_the_interface": {"Rh-O": {"shortest_A": 1.97, "within_2.5_A": {"pairs_per_nm2": 20.9, "mean_A": 2.13}}, "Rh-Si": {"shortest_A": 2.73, "within_3.04_A": {"pairs_per_nm2": 3.7, "mean_A": 2.9}}}, "work_of_parting_one_layer_within_the_wire_J_m2": 4.72, "found_by": "learned potentials' searches over translations and the number of the wire's atoms, with the lowest forms relaxed in r²SCAN. The orientation and termination were chosen, and the interface was kept sharp."}, "doubts": ["Some of these results are doubtful; see the notes after them."], "in_the_perfect_crystal": [{"defect": "In on a site", "searched": {"PET-MAD": {"starts": 5, "forms": 1}, "r²SCAN": {"forms": 1}}, "forms": [{"form": "A", "In": {"neighbours_A": {"Rh": [2.73, 2.74, 2.74, 2.74, 2.74, 2.74, 2.74, 2.74, 2.74, 2.74, 2.74, 2.74]}, "next_atom_beyond_those_A": 3.79, "Voronoi_volume_A3": 14.5, "from_the_nearest_Rh_site_A": 0.0, "Bader_charge_e": 0.82}, "over_the_lowest_form_eV": {"r²SCAN": 0.0}}], "lowest_form_over_the_lowest_state_of_In_here_eV": {"r²SCAN": 0.0, "PBEsol": 0.0, "RPBE": 0.0}}, {"defect": "In in place of Rh, with one Rh vacancy", "searched": {"PET-MAD": {"starts": 20, "forms": 4, "paths": 9}, "r²SCAN": {"forms": 2, "paths": 2, "further_tops_looked_at": 1}}, "forms": [{"form": "A", "In": {"neighbours_A": {"Rh": [2.68, 2.68, 2.68, 2.68, 2.73, 2.73, 2.8, 2.8, 2.8, 2.8, 2.86]}, "next_atom_beyond_those_A": 3.65, "Voronoi_volume_A3": 15.9, "from_the_nearest_Rh_site_A": 0.16, "Bader_charge_e": 0.8}, "emptiest_Rh_site_before_it_was_emptied": {"neighbours_A": {"Rh": [2.69, 2.69, 2.69, 2.69, 2.69, 2.69, 2.69, 2.69, 2.69, 2.69, 2.69, 2.69]}, "next_atom_beyond_those_A": 3.8, "Voronoi_volume_A3": 13.7}, "nearest_atom_to_that_site_now_A": 2.53, "In_to_that_A": 2.53, "over_the_lowest_form_eV": {"r²SCAN": 0.0}}, {"form": "B", "In": {"neighbours_A": {"Rh": [2.73, 2.73, 2.73, 2.73, 2.73, 2.74, 2.74, 2.74, 2.74, 2.74, 2.76, 2.76]}, "next_atom_beyond_those_A": 3.78, "Voronoi_volume_A3": 14.5, "from_the_nearest_Rh_site_A": 0.01, "Bader_charge_e": 0.81}, "emptiest_Rh_site_before_it_was_emptied": {"neighbours_A": {"Rh": [2.69, 2.69, 2.69, 2.69, 2.69, 2.69, 2.69, 2.69, 2.69, 2.69, 2.69, 2.69]}, "next_atom_beyond_those_A": 3.8, "Voronoi_volume_A3": 13.7}, "nearest_atom_to_that_site_now_A": 2.6, "In_to_that_A": 4.64, "over_the_lowest_form_eV": {"r²SCAN": 0.25}}], "lowest_form_over_the_lowest_state_of_In_here_eV": {"r²SCAN": 1.55, "PBEsol": 1.75, "RPBE": 1.43}, "main_hops": [{"hop": 1, "between_forms": ["A", "A"], "atoms_that_move_A": [["In", 2.37]], "In_at_the_top": {"neighbours_A": {"Rh": [2.51, 2.51, 2.51, 2.51, 2.97, 2.97, 2.97, 2.97]}, "next_atom_beyond_those_A": 3.53, "Voronoi_volume_A3": 17.9, "Bader_charge_e": 0.83}, "top_over_its_two_ends_eV": {"r²SCAN": [0.83, 0.83]}, "top_over_the_lowest_form_eV": {"r²SCAN": 0.83}}, {"hop": 2, "between_forms": ["A", "B"], "atoms_that_move_A": [["Rh", 2.57]], "Rh_at_the_top": {"neighbours_A": {"Rh": [2.46, 2.46, 2.46, 2.47]}, "next_atom_beyond_those_A": 2.9, "Voronoi_volume_A3": 17.2, "Bader_charge_e": 0.06}, "top_over_its_two_ends_eV": {"r²SCAN": [1.88, 1.63]}, "top_over_the_lowest_form_eV": {"r²SCAN": 1.88}}], "lowest_route_in_any_direction": {"hops_in_a_repeat": 7, "repeat_A": 2.69, "highest_hop": 2, "migration_barrier_eV": {"r²SCAN": 1.88, "PBEsol": 2.02, "RPBE": 1.74}}}, {"defect": "In as an interstitial, or on a site beside an interstitial Rh atom", "not_calculated": "The learned potential put this defect's forms, and any routes that it found, over 1 eV above another's."}], "at_the_interface": [{"defect": "In on a site", "searched": {"PET-MAD": {"starts": 42, "forms": 26}, "r²SCAN": {"forms": 5}}, "forms": [{"form": "A", "In": {"height_A": -0.36, "neighbours_A": {"O": [2.18, 2.54, 2.91], "Rh": [2.7, 2.7, 2.73, 2.74, 2.83, 2.9]}, "next_atom_beyond_those_A": 3.11, "Voronoi_volume_A3": 15.3, "from_the_nearest_Rh_site_A": 0.56, "Bader_charge_e": 1.14}, "over_the_lowest_form_eV": {"r²SCAN": 0.0}}], "lowest_form_over_the_lowest_state_of_In_here_eV": {"r²SCAN": 0.0, "PBEsol": 0.24, "RPBE": 0.37}}, {"defect": "In in place of Rh, with one Rh vacancy", "searched": {"PET-MAD": {"starts": 292, "forms": 346, "paths": 398}, "r²SCAN": {"forms": 23, "paths": 18, "further_tops_looked_at": 20}}, "forms": [{"form": "A", "In": {"height_A": -0.28, "neighbours_A": {"O": [2.15, 2.36]}, "next_atom_beyond_those_A": 2.7, "Voronoi_volume_A3": 15.8, "from_the_nearest_Rh_site_A": 0.71, "Bader_charge_e": 1.2}, "emptiest_Rh_site_before_it_was_emptied": {"height_A": 1.38, "neighbours_A": {"O": [1.97, 2.06, 2.07, 2.1]}, "next_atom_beyond_those_A": 2.46, "Voronoi_volume_A3": 12.4}, "nearest_atom_to_that_site_now_A": 1.78, "In_to_that_A": 3.09, "over_the_lowest_form_eV": {"r²SCAN": 0.0}}, {"form": "B", "In": {"height_A": -0.63, "neighbours_A": {"O": [2.21], "Rh": [2.64, 2.78, 2.78, 2.8, 2.81, 2.84, 2.93, 2.93]}, "next_atom_beyond_those_A": 3.04, "Voronoi_volume_A3": 16.6, "from_the_nearest_Rh_site_A": 0.31, "Bader_charge_e": 1.04}, "emptiest_Rh_site_before_it_was_emptied": {"height_A": -1.0, "neighbours_A": {"O": [2.17]}, "next_atom_beyond_those_A": 2.61, "Voronoi_volume_A3": 13.4}, "nearest_atom_to_that_site_now_A": 2.04, "In_to_that_A": 2.63, "over_the_lowest_form_eV": {"r²SCAN": 0.44}}, {"form": "C", "In": {"height_A": -0.46, "neighbours_A": {"O": [2.2, 2.58, 2.92], "Rh": [2.69, 2.76, 2.79, 2.8, 2.82]}, "next_atom_beyond_those_A": 3.03, "Voronoi_volume_A3": 16.5, "from_the_nearest_Rh_site_A": 0.46, "Bader_charge_e": 1.13}, "emptiest_Rh_site_before_it_was_emptied": {"height_A": -0.92, "neighbours_A": {"O": [2.27], "Rh": [2.61, 2.65, 2.67, 2.67, 2.68, 2.7, 2.71, 2.73, 2.77]}, "next_atom_beyond_those_A": 3.11, "Voronoi_volume_A3": 14.8}, "nearest_atom_to_that_site_now_A": 2.48, "In_to_that_A": 2.59, "over_the_lowest_form_eV": {"r²SCAN": 0.44}}, {"form": "D", "In": {"height_A": -0.63, "neighbours_A": {"O": [2.17]}, "next_atom_beyond_those_A": 2.67, "Voronoi_volume_A3": 17.1, "from_the_nearest_Rh_site_A": 0.32, "Bader_charge_e": 1.05}, "emptiest_Rh_site_before_it_was_emptied": {"height_A": -0.89, "neighbours_A": {"O": [2.26, 2.84, 3.05], "Rh": [2.64, 2.64, 2.64, 2.65, 2.68, 2.71, 2.71, 2.73, 2.74]}, "next_atom_beyond_those_A": 3.26, "Voronoi_volume_A3": 13.5}, "nearest_atom_to_that_site_now_A": 2.58, "In_to_that_A": 2.62, "over_the_lowest_form_eV": {"r²SCAN": 0.74}}, {"form": "E", "In": {"height_A": -0.68, "neighbours_A": {"O": [2.16]}, "next_atom_beyond_those_A": 2.69, "Voronoi_volume_A3": 15.9, "from_the_nearest_Rh_site_A": 0.25, "Bader_charge_e": 1.03}, "emptiest_Rh_site_before_it_was_emptied": {"height_A": -1.01, "neighbours_A": {"O": [2.04]}, "next_atom_beyond_those_A": 2.59, "Voronoi_volume_A3": 13.3}, "nearest_atom_to_that_site_now_A": 1.87, "In_to_that_A": 2.77, "over_the_lowest_form_eV": {"r²SCAN": 0.85}}], "lowest_form_over_the_lowest_state_of_In_here_eV": {"r²SCAN": 0.18, "PBEsol": 0.0, "RPBE": 0.0}, "main_hops": [{"hop": 1, "between_forms": ["C", "D"], "atoms_that_move_A": [["In", 2.51]], "In_at_the_top": {"height_A": -0.42, "neighbours_A": {"O": [2.19, 2.7, 2.77], "Rh": [2.5, 2.6, 2.83]}, "next_atom_beyond_those_A": 2.98, "Voronoi_volume_A3": 18.9, "Bader_charge_e": 1.13}, "top_over_its_two_ends_eV": {"r²SCAN": [0.96, 0.66]}, "top_over_the_lowest_form_eV": {"r²SCAN": 1.41}}, {"hop": 2, "between_forms": ["one that isn't listed", "one that isn't listed"], "atoms_that_move_A": [["Rh", 2.75]], "Rh_at_the_top": {"height_A": -1.02, "neighbours_A": {"O": [2.24, 2.35], "Rh": [2.43, 2.48, 2.67, 2.8], "In": [2.5], "Si": [2.94]}, "next_atom_beyond_those_A": 3.42, "Voronoi_volume_A3": 16.2, "Bader_charge_e": 0.2}, "top_over_the_lowest_form_eV": {"r²SCAN": 2.19}}, {"hop": 3, "between_forms": ["one that isn't listed", "one that isn't listed"], "atoms_that_move_A": [["Rh", 2.53], ["O", 0.8]], "Rh_at_the_top": {"height_A": -0.75, "neighbours_A": {"O": [2.18], "Rh": [2.39, 2.49, 2.51, 2.57]}, "next_atom_beyond_those_A": 2.9, "Voronoi_volume_A3": 16.4, "Bader_charge_e": 0.27}, "top_over_the_lowest_form_eV": {"r²SCAN": 2.19}}, {"hop": 4, "between_forms": ["one that isn't listed", "one that isn't listed"], "atoms_that_move_A": [["Rh", 2.45], ["O", 0.9]], "Rh_at_the_top": {"height_A": -0.96, "neighbours_A": {"O": [1.95]}, "next_atom_beyond_those_A": 2.42, "Voronoi_volume_A3": 16.2, "Bader_charge_e": 0.35, "moment_muB": 0.57}, "top_over_the_lowest_form_eV": {"r²SCAN": 2.2}}, {"hop": 5, "between_forms": ["B", "E"], "atoms_that_move_A": [["Rh", 2.66]], "Rh_at_the_top": {"height_A": -1.09, "neighbours_A": {"O": [2.08], "Rh": [2.42, 2.53, 2.63, 2.69], "In": [2.58]}, "next_atom_beyond_those_A": 2.95, "Voronoi_volume_A3": 16.0, "Bader_charge_e": 0.21}, "top_over_its_two_ends_eV": {"r²SCAN": [1.77, 1.36]}, "top_over_the_lowest_form_eV": {"r²SCAN": 2.21}}], "lowest_route_along_[-101]": {"hops_in_a_repeat": 23, "repeat_A": {"[-101]": 2.69, "[1-21]": 9.31}, "highest_hop": 5, "migration_barrier_eV": {"r²SCAN": 2.21, "PBEsol": 2.71, "RPBE": 2.54}}, "lowest_route_along_[1-21]": {"hops_in_a_repeat": 23, "repeat_A": {"[-101]": 2.69, "[1-21]": 9.31}, "highest_hop": 5, "migration_barrier_eV": {"r²SCAN": 2.21, "PBEsol": 2.71, "RPBE": 2.54}}}, {"defect": "In as an interstitial, or on a site beside an interstitial Rh atom", "searched": {"PET-MAD": {"starts": 316, "paths": 231}, "r²SCAN": {"paths": 9, "further_tops_looked_at": 15}}, "lowest_route_along_[-101]": {"hops_in_a_repeat": 5, "repeat_A": {"[-101]": 6.72, "[1-21]": 6.98}, "highest_hop": 1}, "lowest_route_along_[1-21]": {"hops_in_a_repeat": 5, "repeat_A": {"[-101]": 6.72, "[1-21]": 6.98}, "highest_hop": 1}}], "result": {"in the perfect crystal": {"carried_in_r²SCAN_by": "In in place of Rh, with one Rh vacancy", "activation_energy_eV": {"r²SCAN": 3.43, "PBEsol": 3.76, "RPBE": 3.17}}, "along [-101]": {"carried_in_r²SCAN_by": "In as an interstitial, or on a site beside an interstitial Rh atom", "activation_energy_eV": {"r²SCAN": 2.34, "PBEsol": 2.71, "RPBE": 2.54}}, "along [1-21]": {"carried_in_r²SCAN_by": "In as an interstitial, or on a site beside an interstitial Rh atom", "activation_energy_eV": {"r²SCAN": 2.34, "PBEsol": 2.71, "RPBE": 2.54}}, "segregation_energy_eV_negative_if_bound": {"r²SCAN": -1.15, "PBEsol": -1.36, "RPBE": -1.45}, "easiest_top_over_the_lowest_state_in_the_perfect_crystal_eV": {"r²SCAN": 1.2, "PBEsol": 1.35, "RPBE": 1.09}, "easiest_direction_less_the_perfect_crystal_eV": {"r²SCAN": -1.09, "PBEsol": -1.06, "RPBE": -0.63}, "agreement": "The methods agree on the sign. In r²SCAN, PBEsol and RPBE the activation energy is lower along the interface. They span 0.46 eV, or 42% of the largest.", "with_the_segregation_energy_counted": {"about": "That difference plus the segregation energy is the change in the activation energy of the flux of In, while it's dilute and in equilibrium with the perfect crystal. A strongly bound one soon fills its sites, and then gains less.", "easiest_direction_less_the_perfect_crystal_eV": {"r²SCAN": -2.23, "PBEsol": -2.41, "RPBE": -2.08}, "agreement": "The methods agree on the sign. In r²SCAN, PBEsol and RPBE that flux has a lower activation energy along the interface. They span 0.33 eV, or 14% of the largest."}, "log10_rates": {"about": "The common logarithm of (kT/h) exp(−E/kT), per second, with that activation energy as E. The prefactor is assumed, and entropies and correlation are left out, so it may be off by a few powers of ten.", "at_100_C": {"easiest direction": {"r²SCAN": -18.7, "PBEsol": -23.7, "RPBE": -21.4, "spread": 5.0}, "perfect crystal": {"r²SCAN": -33.4, "PBEsol": -37.9, "RPBE": -29.9, "spread": 8.0}}, "at_400_C": {"easiest direction": {"r²SCAN": -4.4, "PBEsol": -7.1, "RPBE": -5.9, "spread": 2.7}, "perfect crystal": {"r²SCAN": -12.5, "PBEsol": -15.0, "RPBE": -10.6, "spread": 4.4}}}}, "structures": {"of": "In as an interstitial, or on a site beside an interstitial Rh atom, at the interface, relaxed in r²SCAN", "cell_A": [[9.4058, 2.3273, 0.0], [-6.7184, 6.982, 0.0], [1.2485, 0.1723, 25.9086]], "interface_at_z_A": 12.95, "symbols": "Si Si Si Si O O O O O O O O Rh Rh Rh Rh Rh Rh Rh Rh Rh Rh Rh Rh Rh O O O O O O O O Si Si Si Si O O O O O O O O Si Si Si Si O O O O O O O O Si Si Si Si O O O O O O O O Si Si Si Si O O O O O O O O Rh Rh Rh Rh Rh Rh Rh Rh Rh Rh Rh Rh Rh Rh Rh Rh Rh Rh Rh Rh Rh Rh Rh Rh Rh Rh Rh Rh Rh Rh Rh Rh Rh Rh Rh Rh Rh Rh Rh Rh Rh Rh Rh Rh Rh Rh Rh Rh Rh Rh Rh Rh Rh Rh Rh Rh Rh Rh Rh Rh Rh Rh Rh Rh Rh Rh Rh Rh Rh Rh Rh Rh Rh Rh Rh Rh Rh Rh Rh In", "lowest_form_A": [[6.76, 2.8, 22.11], [3.54, 5.82, 22.06], [2.09, 1.31, 22.21], [-1.37, 5.14, 22.06], [6.55, 1.61, 23.21], [3.37, 4.38, 22.75], [-4.51, 6.91, 23.08], [-1.42, 3.8, 22.94], [-1.53, 6.42, 23.09], [1.36, 2.38, 23.24], [3.61, 6.9, 23.31], [6.4, 4.16, 22.87], [-2.98, 6.44, 24.56], [2.43, 1.87, 24.94], [1.06, 4.14, 24.84], [-0.33, 6.39, 24.82], [5.12, 1.81, 24.82], [3.71, 4.15, 24.73], [2.33, 6.46, 24.86], [1.05, 8.77, 24.84], [6.4, 4.16, 24.82], [5.03, 6.44, 24.83], [3.72, 8.83, 24.82], [-0.25, 1.8, 24.83], [-1.66, 4.07, 24.86], [5.42, 1.43, 14.0], [1.27, 4.0, 13.84], [9.56, 1.9, 14.12], [5.53, 6.22, 13.69], [0.6, 6.53, 14.12], [4.06, 3.62, 13.67], [-3.42, 6.26, 14.98], [7.93, 4.09, 14.03], [1.35, 5.28, 14.84], [4.56, 2.58, 14.78], [-3.39, 4.62, 15.02], [8.82, 3.12, 14.91], [5.48, 3.28, 15.9], [2.83, 5.75, 15.3], [0.78, 1.58, 15.54], [-1.74, 4.54, 15.34], [0.62, 4.89, 16.26], [3.27, 1.87, 15.58], [5.22, 6.36, 16.27], [8.04, 2.56, 16.2], [6.59, 2.64, 16.88], [3.67, 6.08, 16.65], [2.0, 1.62, 16.62], [-0.88, 4.6, 16.77], [-0.58, 8.12, 17.24], [3.6, 4.83, 17.65], [-4.72, 7.19, 17.38], [-1.09, 3.16, 17.43], [-1.38, 5.75, 17.79], [1.94, 2.78, 17.68], [3.13, 7.39, 17.43], [6.67, 3.55, 18.19], [-0.97, 7.17, 18.48], [2.65, 3.92, 18.57], [3.78, 8.56, 18.34], [7.39, 4.92, 18.65], [-2.2, 7.86, 19.29], [1.42, 4.74, 19.19], [9.28, 2.37, 19.03], [6.26, 5.98, 19.0], [0.29, 7.02, 19.48], [3.56, 3.29, 19.71], [4.73, 7.99, 19.5], [-1.05, 2.32, 19.91], [1.05, 5.85, 20.29], [4.37, 2.08, 20.39], [5.69, 6.9, 20.18], [9.12, 3.29, 20.36], [5.83, 2.58, 20.81], [2.37, 6.34, 21.05], [1.2, 1.27, 20.86], [-2.49, 5.31, 20.91], [0.08, 5.2, 21.37], [3.59, 1.61, 21.71], [4.9, 5.97, 21.21], [8.28, 2.63, 21.56], [-2.92, 5.53, 1.04], [2.51, 0.88, 1.04], [1.16, 3.21, 1.1], [-0.22, 5.52, 1.02], [-1.54, 7.84, 1.11], [3.82, 3.2, 1.03], [2.48, 5.52, 1.1], [1.16, 7.87, 1.04], [6.52, 3.22, 1.03], [5.14, 5.53, 1.04], [3.84, 7.86, 1.05], [-0.19, 0.86, 1.1], [-1.56, 3.21, 1.09], [-1.56, 4.74, 3.26], [-2.88, 7.07, 3.27], [2.49, 2.41, 3.24], [1.14, 4.75, 3.26], [-0.2, 7.06, 3.24], [5.18, 2.41, 3.25], [3.83, 4.74, 3.24], [2.48, 7.06, 3.27], [7.86, 2.41, 3.22], [6.52, 4.74, 3.23], [-4.24, 4.76, 3.22], [-5.58, 7.07, 3.24], [-0.2, 2.42, 3.25], [-0.2, 3.98, 5.43], [-1.54, 6.3, 5.44], [3.84, 1.65, 5.44], [2.49, 3.97, 5.44], [1.15, 6.31, 5.45], [6.52, 1.65, 5.43], [5.18, 3.97, 5.42], [3.83, 6.29, 5.44], [2.48, 8.63, 5.44], [7.86, 3.98, 5.43], [-2.9, 3.97, 5.42], [-4.24, 6.3, 5.43], [1.14, 1.65, 5.43], [1.14, 3.22, 7.63], [-0.19, 5.54, 7.63], [-1.53, 7.86, 7.63], [3.83, 3.21, 7.62], [2.49, 5.53, 7.68], [1.15, 7.86, 7.65], [6.53, 3.21, 7.62], [5.18, 5.53, 7.58], [3.82, 7.85, 7.62], [-0.21, 0.88, 7.62], [-1.54, 3.22, 7.61], [-2.88, 5.53, 7.62], [2.48, 0.88, 7.6], [2.49, 2.44, 9.77], [1.16, 4.76, 9.87], [-0.2, 7.08, 9.81], [5.18, 2.44, 9.78], [3.8, 4.75, 9.83], [2.48, 7.09, 9.9], [7.84, 2.41, 9.88], [6.5, 4.73, 9.83], [5.17, 7.04, 9.72], [-5.61, 7.08, 9.75], [-0.25, 2.43, 9.78], [-1.53, 4.73, 9.84], [-2.87, 7.1, 9.75], [3.81, 1.64, 11.89], [2.45, 4.05, 12.12], [1.11, 6.4, 12.04], [6.46, 1.68, 12.01], [5.18, 3.99, 11.93], [3.86, 6.36, 11.98], [2.5, 8.66, 12.04], [7.86, 4.0, 12.02], [-2.88, 3.99, 11.92], [-4.22, 6.26, 11.75], [1.12, 1.7, 11.8], [-0.19, 4.0, 12.01], [-1.58, 6.29, 11.96], [-1.4, 6.49, 14.48], [4.81, 9.91, 13.92]], "top_of_the_easiest_route_A": [[6.76, 2.8, 22.11], [3.54, 5.82, 22.06], [2.09, 1.31, 22.21], [-1.37, 5.14, 22.06], [6.55, 1.61, 23.21], [3.37, 4.38, 22.75], [-4.51, 6.91, 23.08], [-1.42, 3.8, 22.94], [-1.53, 6.42, 23.09], [1.36, 2.38, 23.24], [3.61, 6.9, 23.31], [6.4, 4.16, 22.87], [-2.98, 6.44, 24.56], [2.43, 1.87, 24.94], [1.06, 4.14, 24.84], [-0.33, 6.39, 24.82], [5.12, 1.81, 24.82], [3.71, 4.15, 24.73], [2.33, 6.46, 24.86], [1.05, 8.77, 24.84], [6.4, 4.16, 24.82], [5.03, 6.44, 24.83], [3.72, 8.83, 24.82], [-0.25, 1.8, 24.83], [-1.66, 4.07, 24.86], [4.75, 1.56, 13.74], [0.6, 4.45, 13.98], [9.39, 1.57, 14.1], [6.03, 5.76, 13.8], [0.01, 7.0, 14.7], [3.53, 3.91, 14.07], [-3.91, 6.07, 14.17], [7.96, 3.81, 13.93], [0.62, 5.57, 15.11], [4.19, 2.68, 14.85], [-3.59, 4.61, 14.84], [8.85, 2.89, 14.89], [5.47, 3.09, 15.74], [2.16, 6.02, 15.65], [0.66, 1.46, 15.5], [-2.23, 4.96, 15.68], [0.19, 4.91, 16.52], [3.23, 1.77, 15.81], [4.62, 6.42, 15.85], [8.0, 2.39, 16.18], [6.52, 2.45, 16.8], [3.35, 6.01, 16.79], [1.85, 1.44, 16.57], [-1.3, 4.64, 17.01], [-0.68, 7.96, 17.27], [3.38, 4.55, 17.42], [-4.83, 6.95, 17.28], [-1.48, 3.1, 17.38], [-1.66, 5.69, 18.17], [1.71, 2.52, 17.77], [3.1, 7.14, 17.87], [6.51, 3.38, 18.12], [-1.06, 7.15, 18.61], [2.47, 3.73, 18.51], [3.78, 8.49, 18.45], [7.15, 4.76, 18.63], [-2.25, 7.9, 19.39], [1.36, 4.69, 19.16], [9.28, 2.37, 19.07], [6.01, 5.83, 19.01], [0.25, 7.0, 19.54], [3.49, 3.3, 19.67], [4.79, 8.07, 19.62], [-1.21, 2.26, 19.85], [1.05, 5.8, 20.28], [4.33, 2.15, 20.42], [5.68, 6.87, 20.21], [9.08, 3.32, 20.36], [5.8, 2.66, 20.82], [2.4, 6.3, 21.0], [1.16, 1.34, 20.88], [-2.43, 5.23, 20.86], [0.11, 5.18, 21.42], [3.58, 1.67, 21.74], [4.93, 6.0, 21.3], [8.28, 2.63, 21.57], [-2.9, 5.52, 1.03], [2.53, 0.87, 1.03], [1.18, 3.21, 1.1], [-0.2, 5.52, 1.02], [-1.52, 7.84, 1.1], [3.84, 3.2, 1.02], [2.5, 5.52, 1.1], [1.18, 7.87, 1.03], [6.54, 3.21, 1.02], [5.16, 5.53, 1.04], [3.87, 7.86, 1.05], [-0.17, 0.85, 1.09], [-1.54, 3.2, 1.09], [-1.51, 4.73, 3.25], [-2.83, 7.05, 3.25], [2.53, 2.4, 3.22], [1.18, 4.74, 3.24], [-0.16, 7.06, 3.23], [5.22, 2.4, 3.24], [3.87, 4.73, 3.23], [2.53, 7.06, 3.26], [7.9, 2.4, 3.22], [6.56, 4.73, 3.24], [-4.19, 4.74, 3.22], [-5.53, 7.06, 3.23], [-0.16, 2.41, 3.25], [-0.14, 3.96, 5.43], [-1.48, 6.28, 5.41], [3.89, 1.62, 5.42], [2.54, 3.95, 5.42], [1.21, 6.29, 5.42], [6.57, 1.64, 5.42], [5.23, 3.96, 5.41], [3.89, 6.28, 5.43], [2.55, 8.62, 5.43], [7.93, 3.96, 5.43], [-2.83, 3.96, 5.42], [-4.17, 6.28, 5.42], [1.2, 1.63, 5.43], [1.21, 3.19, 7.61], [-0.11, 5.52, 7.6], [-1.46, 7.84, 7.61], [3.9, 3.16, 7.59], [2.56, 5.5, 7.62], [1.22, 7.85, 7.6], [6.6, 3.19, 7.61], [5.26, 5.52, 7.58], [3.91, 7.85, 7.62], [-0.12, 0.86, 7.62], [-1.45, 3.18, 7.64], [-2.78, 5.52, 7.58], [2.56, 0.85, 7.61], [2.59, 2.4, 9.8], [1.27, 4.72, 9.83], [-0.12, 7.06, 9.77], [5.28, 2.42, 9.76], [3.94, 4.69, 9.72], [2.54, 7.08, 9.75], [7.96, 2.41, 9.82], [6.64, 4.73, 9.79], [5.35, 7.09, 9.71], [-5.47, 7.05, 9.83], [-0.09, 2.42, 9.85], [-1.42, 4.72, 9.84], [-2.79, 7.05, 9.78], [3.95, 1.63, 11.88], [2.67, 3.94, 12.02], [1.22, 6.31, 11.91], [6.62, 1.64, 11.93], [5.31, 3.99, 11.89], [4.0, 6.31, 11.64], [2.6, 8.64, 11.98], [7.99, 3.95, 11.98], [-2.76, 3.94, 11.93], [-4.13, 6.27, 12.02], [1.29, 1.64, 11.92], [-0.02, 3.99, 12.07], [-1.45, 6.27, 11.96], [-1.93, 6.69, 14.44], [3.12, 6.43, 13.89]]}, "notes_on_the_results": {"doubts": ["For In as an interstitial, or on a site beside an interstitial Rh atom, at the interface: the host can rebuild around it into a structure that is 0.52 eV lower in r²SCAN, at the relaxations' settings. That was set aside, so its forms here are only metastable, and a route through rebuilt ones might have a lower top.", "For In as an interstitial, or on a site beside an interstitial Rh atom, at the interface: its highest hop along [-101] moves 5 atoms at once, by 7.3 Å in all, in a cell only 9.7 Å wide, so its barrier may depend on that width.", "For In as an interstitial, or on a site beside an interstitial Rh atom, at the interface: its highest hop along [1-21] moves 5 atoms at once, by 7.3 Å in all, in a cell only 9.7 Å wide, so its barrier may depend on that width."]}, "run_times": ["search for forms and paths on the learned potential PET-MAD, 32 runs (107 to 161 atoms): 3 to 3,363 s each on 8 vCPUs (AMD EPYC, Intel Xeon).", "search for forms and paths on the learned potential PET-MAD, 2 runs (159 to 161 atoms): 5,040 to 6,542 s each on 16 vCPUs (Intel Xeon).", "force constants on the learned potential PET-MAD, from which DFT's optimiser starts, 26 runs (159 to 161 atoms): 39 to 214 s each on 8 vCPUs (AMD EPYC, Intel Xeon).", "r²SCAN relaxations of forms, paths and saddles in the DFT code, 36 runs (159 to 161 atoms): 1 to 370 s each on one H100.", "r²SCAN single point, with a search for lower electronic states, in the DFT code, 21 runs (107 to 161 atoms): 39 to 107 s each on one H100.", "PBEsol stresses of the perfect crystal, for its lattice, in the DFT code (1 atoms): 6 s on 16 vCPUs (AMD EPYC).", "PBEsol single point, with a search for lower electronic states, in the DFT code, 11 runs (107 to 161 atoms): 22 to 30 s each on one H100.", "RPBE stresses of the perfect crystal, for its lattice, in the DFT code (1 atoms): 5 s on 16 vCPUs (AMD EPYC).", "RPBE single point, with a search for lower electronic states, in the DFT code, 10 runs (107 to 161 atoms): 24 to 49 s each on one H100.", "RPBE single point, with a search for lower electronic states, in the DFT code (160 atoms): 27 s on one H200.", "r²SCAN relaxations of forms, paths and saddles in the DFT code, 5 runs (107 to 108 atoms): 222 to 755 s each on 8 vCPUs (AMD EPYC, AMD EPYC 9755).", "r²SCAN single point, with a search for lower electronic states, in the DFT code (108 atoms): 37 s on one H200."]}